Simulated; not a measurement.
{"material": "I4/mmm Gd₂BiO₂(001) on Fd-3m CoAl₂O₄(100)", "family": "metals on semiconductors and insulators", "design": {"substrate": "CoAl2O4", "film": "Gd2BiO2", "fit": 1}, "method": "One abrupt interface between two stoichiometric slabs in vacuum, at 0 K, with the film strained to the substrate. Indices are on the axes of each space group's standard setting. Each crystal was relaxed beforehand in r²SCAN+rVV10 in VASP. The learned potential PET-MAD ranked its faces and endings, and with D3 chose the arrangement, and but for magnetic metals and some other magnets set the film's thinning and inner displacements and each slab's far face, which DFT holds as they are. r²SCAN+rVV10 in our DFT code (PAW, 480 eV, dipole correction) relaxed up to 6 Å on each side of the interface, and the same atoms of each slab alone, for up to three pairs of endings. The values are those of the pair with the highest work of separation less the cost of its two cuts, which is the potential's less what the bare slabs gain in DFT. Band edges are those of the unstrained bulk crystals in HSE06, plus any spin–orbit shift from r²SCAN in VASP, lined up by the atoms' potentials in each slab's middle, and followed to the interface along any field there.", "check_against_measurements": {"summary": "The barriers were compared with published measurements on 249 pairs, whatever face was measured and with a pair's two barriers related by its measured gap, and were 0.45 eV off for electrons and 0.53 for holes (root mean square), with the largest misses on wide gaps. Their differences between two substrates under one metal beat predicting none, though for electrons only narrowly without the gaps of over 5 eV, but those between two metals on one substrate didn't: they were 0.44 eV off against 0.38, though 70% of those measured at 0.2 eV or more had the right sign. The works were compared with those of 62 pairs, mostly from liquid drops on ceramics or glass and then raised by 28% (the median by which the solid metals' calculated surface energies exceed their liquids' measured surface tensions), and were 0.76 J/m² too high on average, most of all on nitrides, SiC and diamond, and their differences were worse than predicting none (1.04 against 0.54 J/m²). The dipole is unchecked. Where two metals' barriers were calculated to differ by 0.65 eV or more, the measured difference was typically a third of that, so a ranking of metals is the calculation's, and may not hold in real contacts. The 25 electron barriers that were calculated at 0.6 eV or less, with 1.5 eV or more for holes, were 0.5 eV too low on average. About a fifth of the library was added after this comparison: most of its magnets, ordered alloys and semimetals, every crystal of over 24 atoms, and those with Pr, Nd or a noble gas. Eleven electron barriers with those metals, seven of them Cr's, were then 0.77 eV off, or 0.43 without Cr on BN, which was 2.2 eV too low. Three more were stopped unfinished.", "properties": {"electron barrier": {"bar": "missed, with an error in a change of substrate of 0.63 eV, against a bar of 0.40 and 1.31 for predicting no change", "least_change_taken_as_resolved": "0.65 eV"}, "hole barrier": {"bar": "missed, with an error in a change of substrate of 0.80 eV, against a bar of 0.40 and 1.71 for predicting no change", "least_change_taken_as_resolved": "0.8 eV"}}, "failed": {"a barrier's change between two metals on one substrate": "an error of 0.44 eV, against a bar of 0.40 and 0.38 for predicting no change", "work of separation": "an error in a change of 1.04 J/m², against a bar of 0.45 and 0.54 for predicting no change"}}, "known_limit": "Against measurements of liquid metals on crystals with a gap, this method's works of separation did worse than predicting no change. They are those of ideal, clean faces, and can be many times the measured ones, above all on diamond, SiC and nitrides. Where our DFT code holds a lanthanide's 4f shell in the core, it uses pslibrary's PAW files with an added f projector. That projector was set by agreement with VASP, so a repeat in VASP isn't wholly independent. Our DFT code often warns that a k-mesh, which is shifted off Γ, lacks the crystal's symmetry. For 107 bulk crystals with that warning, the HSE06 gaps were within 0.1 eV of VASP's. Its effect on the slabs is untested.", "warnings": ["HSE06 can miss a magnet's gap by over 1 eV. It makes those of iron(III)'s and chromium(III)'s oxides too wide, and those of manganese(II)'s compounds too narrow.", "The 4f electrons of Gd are held in the core, as for a trivalent atom, by pslibrary's PAW files with an added f projector that was set by agreement with VASP.", "Nothing tests how far the two crystals would react in time, or whether this interface could be grown. Other faces, endings or oxygen contents can give very different values."], "caution": "Some of these results are doubtful; see the notes after them.", "substrate": {"formula": "CoAl2O4", "space_group": "Fd-3m", "lattice_lengths_A": [8.068, 8.068, 8.068], "face": "(100)", "cells_in_the_ending": 1, "outer_planes_before_relaxing": "AlO₂, Co at 1.1 Å, Al₂O₄ at 2.1 Å (the cut goes through a plane of Al₂O₄, and leaves it partly filled, with AlO₂)", "on_the_relaxed_bare_face": "each element's outermost atom lies at a depth of 0.0 Å for O, 0.6 Å for Al and 1.1 Å for Co", "space_group_note": "The group is that without the spins. The cell was relaxed in a magnetic order of lower symmetry.", "hse06_gap_eV": 5.09, "r2scan_rvv10_gap_without_spin_orbit_coupling_eV": 2.26, "spin_orbit_coupling_included": false, "bare_ionisation_energy_eV": 7.88, "bare_electron_affinity_eV": 2.8}, "film": {"formula": "Gd2BiO2", "space_group": "I4/mmm", "lattice_lengths_A": [3.882, 3.882, 13.511], "face": "(001)", "cells_in_the_ending": 1, "outer_planes_before_relaxing": "Gd, O₂ at 1.1 Å, Gd at 2.3 Å", "on_the_relaxed_bare_face": "each element's outermost atom lies at a depth of 0.0 Å for Gd, 0.9 Å for O and 4.0 Å for Bi", "note": "The lattice lengths are the unstrained crystal's, and the bare levels the strained film's.", "bare_work_function_eV": 3.7}, "fit": "2 cells of Gd₂BiO₂(001) on 1 of CoAl₂O₄(100), with [110] along [011], in 32.5 Å² and 83 atoms; the film is strained by +3.9% and +3.9% in the plane and −1.9% along its normal", "values": {"electron_barrier_eV": 2.84, "hole_barrier_eV": 2.25, "work_of_separation_J_per_m2": 2.9, "shortest_distance_across_A": 2.24, "interface_dipole_eV": -1.93}, "standard_errors": {}, "definitions": {"electron_barrier_eV": "The substrate's conduction edge less the Fermi level.", "hole_barrier_eV": "The Fermi level less the substrate's valence edge.", "work_of_separation_J_per_m2": "The energy to part the interface into two relaxed slabs, with the film still strained.", "shortest_distance_across_A": "The shortest distance between an atom of the substrate and one of the film.", "interface_dipole_eV": "How far joining raises the film's levels against the substrate's, from where a common vacuum level puts them."}, "search": ["the learned potential PET-MAD, with D3's dispersion, relaxed 32 placings of 4 pairs of endings, and has a work of separation of 2.92 J/m² for this one", "CoAl₂O₄ ends, before relaxing and in one cell of its face, in AlO₂, Co at 1.1 Å, Al₂O₄ at 2.1 Å (the cut goes through a plane of Al₂O₄, and leaves it partly filled, with AlO₂)", "Gd₂BiO₂ ends, before relaxing and in one cell of its face, in Gd, O₂ at 1.1 Å, Gd at 2.3 Å", "the potential has no spin, and was given Zn in place of Co and Y in place of Gd"], "other_endings": ["in the same DFT with CoAl₂O₄ ending in another arrangement of the same planes, which ranks 0.30 J/m² behind: electron barrier 2.03 eV, hole barrier 3.06 eV, dipole −1.13 eV and work of separation 2.59 J/m², with a bare ionisation energy of 7.89 eV for CoAl₂O₄ and Gd–O nearest across (its joined cell's furthest atom, of O, moved 0.38 Å; less sure, for a rearranged bare slab)"], "bonding": "shortest distance across 2.24 Å (Gd–O, the film's atom first); contacts within 1.17 times their covalent radii and 0.7 Å of both atoms' shortest: Gd–O 6.1 per nm² at 2.24–2.33 Å", "magnetism": ["bulk CoAl₂O₄ is antiferromagnetic, with 2.6 µB on Co, which came lowest from 2 collinear starts in VASP's r²SCAN before it was relaxed, by 16 meV for each magnetic atom; longer and non-collinear orders weren't tried, and the real crystal's may differ", "in our DFT code's spheres, which differ from VASP's, its magnetic atoms nearest the interface have 2.3 µB on Co, against 2.4 µB on Co at the bare face; inside the slab they have 2.4 µB on Co", "CoAl₂O₄'s cells are counted as magnetic ones, and its slab's moments needn't cancel", "with spins started as in the bulk, the joined cell has 3.6 µB, and its parts 3.0"], "moments_of_the_structures_atoms_bohr_magnetons": [0.11, 0.0, 0.01, 2.35, -0.05, -0.06, -0.0, -0.0, 0.05, 0.07, -2.4, 0.06, 0.05, 0.0, 0.0, -0.06, -0.06, 2.42, -0.06, -0.06, 0.0, 0.0, 0.06, 0.06, -2.42, 0.06, 0.06, 0.0, 0.0, -0.06, -0.06, 2.42, -0.06, -0.06, -0.0, 0.0, 0.06, 0.06, -2.42, 0.06, 0.06, 0.0, 0.0, -0.06, -0.06, 2.42, -0.06, -0.06, 0.0, 0.0, 0.05, 0.06, -2.39, 0.06, 0.06, -0.0, 0.0, -0.05, -0.06, 2.31, 0.01, 0.01, 0.05, 0.19, 0.0, 0.01, 0.01, 0.0, 0.0, 0.0, 0.0, 0.0, 0.01, 0.19, 0.0, 0.01, 0.01, 0.0, 0.0, 0.0, 0.0, 0.0, 0.0], "structure": {"cell_A": [[5.705, 0.0, 0.0], [0.0, 5.705, 0.0], [0.0, 0.0, 44.8]], "symbols": "O Al O Co O O Al Al O O Co O O Al Al O O Co O O Al Al O O Co O O Al Al O O Co O O Al Al O O Co O O Al Al O O Co O O Al Al O O Co O O Al Al O O Co O Al O Bi Gd O O Gd Bi Gd O O Gd Bi Gd O O Gd Bi Gd O O Gd", "substrate_atoms": 63, "positions_from_the_learned_potential_A": [[1.22, 5.29, 6.77], [5.59, 4.46, 7.35], [4.21, 3.5, 7.26], [2.37, 5.66, 8.16], [0.08, 4.18, 9.13], [5.66, 1.71, 9.07], [1.32, 2.84, 9.41], [4.19, 2.88, 8.98], [2.76, 1.58, 9.19], [2.74, 4.11, 9.35], [5.69, 0.15, 10.19], [4.08, 2.84, 11.05], [1.58, 2.82, 11.2], [2.86, 4.28, 11.21], [2.87, 1.42, 11.21], [1.58, 0.01, 11.32], [4.12, 0.0, 11.31], [5.63, 2.85, 12.23], [2.85, 1.26, 13.11], [2.85, 4.44, 13.11], [4.28, 5.7, 13.23], [1.43, 5.7, 13.23], [0.0, 4.44, 13.34], [0.0, 1.26, 13.34], [2.85, 2.85, 14.24], [1.26, 5.7, 15.13], [4.44, 5.7, 15.13], [-0.0, 1.43, 15.24], [-0.0, 4.28, 15.24], [4.44, 2.85, 15.36], [1.26, 2.85, 15.36], [2.85, 5.7, 16.25], [5.7, 4.12, 17.15], [5.7, 1.59, 17.15], [1.43, 2.85, 17.26], [4.28, 2.85, 17.26], [2.85, 1.59, 17.38], [2.85, 4.12, 17.38], [-0.0, 5.7, 18.27], [4.12, 2.85, 19.16], [1.59, 2.85, 19.16], [2.85, 4.28, 19.28], [2.85, 1.43, 19.28], [1.59, 5.7, 19.39], [4.12, 5.7, 19.39], [5.7, 2.78, 20.27], [2.85, 1.26, 21.2], [2.85, 4.44, 21.18], [4.27, 0.01, 21.31], [1.43, 0.0, 21.28], [0.0, 4.43, 21.31], [0.01, 1.23, 21.44], [2.73, 2.87, 22.27], [1.25, 5.61, 23.26], [4.47, 5.6, 23.23], [0.06, 1.38, 23.42], [5.7, 4.18, 23.11], [4.4, 2.82, 23.34], [1.17, 2.84, 23.39], [2.8, 0.11, 24.5], [5.43, 1.65, 25.34], [3.81, 2.37, 24.98], [3.12, 3.84, 25.6], [1.12, 5.17, 38.03], [1.13, 2.31, 35.6], [2.56, 0.88, 34.58], [5.41, 0.88, 34.58], [1.13, 5.16, 33.56], [1.13, 2.31, 31.4], [1.1, 5.17, 29.19], [5.43, 0.9, 28.15], [2.54, 0.91, 28.12], [1.14, 2.28, 27.02], [3.97, 2.32, 38.03], [3.98, 5.16, 35.6], [5.41, 3.74, 34.58], [2.56, 3.73, 34.58], [3.98, 2.31, 33.56], [3.99, 5.16, 31.4], [4.01, 2.32, 29.18], [2.54, 3.75, 28.28], [5.43, 3.73, 28.0], [3.92, 5.16, 27.19]], "relaxed_positions_A": [[1.22, 5.29, 6.77], [5.59, 4.46, 7.35], [4.21, 3.5, 7.26], [2.37, 5.66, 8.16], [0.08, 4.18, 9.13], [5.66, 1.71, 9.07], [1.32, 2.84, 9.41], [4.19, 2.88, 8.98], [2.76, 1.58, 9.19], [2.74, 4.11, 9.35], [5.69, 0.15, 10.19], [4.08, 2.84, 11.05], [1.58, 2.82, 11.2], [2.86, 4.28, 11.21], [2.87, 1.42, 11.21], [1.58, 0.01, 11.32], [4.12, 0.0, 11.31], [5.63, 2.85, 12.23], [2.85, 1.26, 13.11], [2.85, 4.44, 13.11], [4.28, 5.7, 13.23], [1.43, 5.7, 13.23], [0.0, 4.44, 13.34], [0.0, 1.26, 13.34], [2.85, 2.85, 14.24], [1.26, 5.7, 15.13], [4.44, 5.7, 15.13], [0.0, 1.43, 15.24], [0.0, 4.28, 15.24], [4.44, 2.85, 15.36], [1.26, 2.85, 15.36], [2.85, 5.7, 16.25], [5.7, 4.12, 17.15], [5.7, 1.59, 17.15], [1.43, 2.85, 17.26], [4.28, 2.85, 17.26], [2.85, 1.59, 17.38], [2.85, 4.12, 17.38], [0.0, 5.7, 18.27], [4.12, 2.85, 19.16], [1.59, 2.85, 19.16], [2.85, 4.28, 19.28], [2.85, 1.43, 19.28], [1.59, 5.7, 19.39], [4.12, 5.7, 19.39], [5.71, 2.78, 20.28], [2.85, 1.26, 21.19], [2.85, 4.44, 21.18], [4.28, 0.01, 21.3], [1.43, 0.0, 21.29], [-0.0, 4.44, 21.32], [0.01, 1.22, 21.45], [2.74, 2.85, 22.31], [1.25, 5.62, 23.27], [4.46, 5.6, 23.22], [0.07, 1.38, 23.46], [5.69, 4.17, 23.11], [4.42, 2.8, 23.34], [1.17, 2.86, 23.4], [2.86, -0.11, 24.38], [5.41, 1.59, 25.33], [3.76, 2.3, 24.98], [3.22, 3.91, 25.5], [1.12, 5.2, 38.12], [1.13, 2.34, 35.7], [2.55, 0.91, 34.67], [5.41, 0.91, 34.67], [1.13, 5.19, 33.65], [1.13, 2.34, 31.49], [1.1, 5.17, 29.26], [5.43, 0.93, 28.2], [2.52, 0.93, 28.2], [1.13, 2.28, 27.04], [3.97, 2.35, 38.12], [3.98, 5.19, 35.7], [5.41, 3.77, 34.67], [2.55, 3.77, 34.67], [3.98, 2.34, 33.65], [3.98, 5.19, 31.49], [3.99, 2.36, 29.24], [2.54, 3.77, 28.25], [5.42, 3.76, 28.05], [3.92, 5.22, 27.18]], "largest_force_eV_per_A": 0.05}, "notes_on_the_results": {"warnings": ["CoAl₂O₄'s bare levels, and so the dipole, are those of its partly filled plane, and may be far from a real surface's. So may the line-up, where the crystals hardly bond.", "Alone, the slab of CoAl₂O₄ has rearranged, moving an atom of O by 1.2 Å. Its bare levels are that slab's, and the work is measured against it."]}, "run_times": ["structure search with the learned potential PET-MAD and D3 (83 atoms): 380 s on 16 vCPUs (AMD EPYC).", "r²SCAN+rVV10 potentials and edges of a bulk crystal in our DFT code (14 atoms): 10 s on 16 vCPUs (AMD EPYC).", "HSE06 band edges of a bulk crystal in our DFT code (14 atoms): 35 s on 16 vCPUs (AMD EPYC).", "r²SCAN+rVV10 relaxation of a slab in our DFT code, 3 runs (20 to 83 atoms): 141 to 3,296 s each on 16 vCPUs (AMD EPYC, Intel Xeon).", "r²SCAN+rVV10 single point of a slab in our DFT code, 3 runs (20 to 83 atoms): 82 to 1,248 s each on 16 vCPUs (AMD EPYC).", "r²SCAN+rVV10 relaxation of a slab in our DFT code, 2 runs (63 atoms): 187 to 189 s each on 16 vCPUs (AMD EPYC).", "r²SCAN+rVV10 single point of a slab in our DFT code, 2 runs (63 atoms): 120 to 133 s each on 16 vCPUs (AMD EPYC)."]}